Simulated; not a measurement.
{"film": "amorphous In–Ga–Zn oxide (In:Ga:Zn = 10:1:1)", "defect": "one H in an oxygen vacancy", "series": "Single H atoms in oxygen vacancies in amorphous In–Ga–Zn oxide (In:Ga:Zn = 10:1:1), from site to site", "method": "Plane-wave PAW DFT in our DFT code, at the one k-point (¼, ¼, ¼) and at the film's own fixed lattice. r²SCAN found the structures, with the middle of a smooth cutoff at 330 eV in the searches and then at 540 eV. HSE06, DD-PBE0 and HISS are single points at those structures, at 510 eV. DD-PBE0 has 1/ε∞ = 0.25 of exact exchange, by the film's calculated ε∞, and HISS is a double range-separated hybrid. An even number of electrons was relaxed without spin, and then tested for a lower magnetic state in r²SCAN, but in the hybrids only at saddles with a narrow gap. \"HSE06, relaxed\" is no single point, but has each structure converged again in HSE06. At each charge DFT relaxed starting structures about the site, and for a full shell that stayed there a learned potential proposed more. The lowest form at the site was taken, which needn't be the lowest in the cell. Where hops were searched, it then settled, step by step, into any lower minimum that it reaches with its electrons kept, either over less than 0.2 eV or, if that minimum is no hop away, by a way no higher than its lowest hop. Values are for the settled form unless they say otherwise. Only forms with the H on metal were searched, and a hydroxyl beside trapped electrons may lie lower. Further electrons count as the defect's if a metal within 4.2 Å of the H has a good share of them, so their trap may be a new bond beside it. Some starts at −1 moved metals or an O by 1 to 3 Å to make room for one, and how fast such a form arises is unknown. The learned potential followed up only the first round of those starts, and only where that gave a new or lower form. A hop moves an O or H by over 1.5 Å to another site, or changes what an H is bonded to. It keeps any trapped electrons at every minimum and saddle on its way, and in r²SCAN has a barrier back of at least 0.15 eV. Its barrier is r²SCAN's highest saddle over the start, with no zero-point energy or correction for images. Where it has several, those within 0.1 eV of that one were tested too, and some lower ones, as where its prefactor is large. Its rate adds the waiting time over any of them that lengthens the wait by a quarter or more in some method. An untested one may still be the slowest. A rate is along that one way, and counts no time in any minimum but the start. A hop's end may fall further. A single hop may be undone, so these aren't the activation energies of diffusion. Climbing-image nudged elastic bands (NEBs) ran towards the likeliest neighbouring minima. A saddle was sought at each hump, and any that converged was relaxed down both sides, until saddles, or NEBs with no hump, joined the two ends, or a few rounds had run. The lowest hops found are given, with each sort of end in turn. Rates are from harmonic transition-state theory with quantum modes and no thermal expansion, times Skodje and Truhlar's tunnelling factor for a parabolic barrier. A prefactor is one saddle's rate divided by exp(−barrier/kT), so it includes the zero-point energy, which the barrier leaves out. Every method's rate has r²SCAN's prefactor, in which any other mode within 15 cm⁻¹ of zero counts as 15. The modes are the whole cell's, at the lower cutoff. Structures and charges are r²SCAN's. In, Ga and Zn count as bonded to O within 2.65, 2.35 and 2.5 Å, and to H within 2.45, 2.2 and 2.25. A bond to O is broken or made if it passes that by 0.15 Å on both sides. Coordinates are in Å from the O, the vacant site, the H or the middle of two H.", "film's_making": "The film is modelled by 7 cubic, periodic and stoichiometric cells of 177 atoms, with no surface and no hydrogen of their own. A learned potential cooled each from a melt, at 30 K/ps from 1,900 to 700 K, at no pressure. Most compositions were cooled more slowly, but those like this one then tend to crystallise. 1 more of this film's cells was dropped for beginning to crystallise. r²SCAN relaxed the cells to zero pressure, though a cube keeps a shear stress of about 1 GPa, and aged them: it put a vacancy (neutral, and +2) or a proton at each O, or a hydride beside each metal atom, relaxed, undid that and relaxed again, and kept any form that was over 0.04 eV lower with no O–O or metal–metal bond. A wider search can still find lower ones. A sputtered or ALD film isn't made so, and its structure may differ.", "known_errors": "At 34 sites r²SCAN's search was repeated with twice the effort and another seed. Of their 50 lowest barriers, 37 stayed within 0.05 eV. The rest moved by a median of 24%, and three several-fold, mostly as the defect began in another form. At the full cutoff and with opposite finite differences, 12 hops' r²SCAN prefactors moved by 0.08 of a decade (root mean square; 20%), but the harmonic approximation itself wasn't tested. Converged again in cells eight times as large, in r²SCAN at the lower cutoff, 61 barriers moved by 0.10 eV (root mean square; 12% of their mean), and most where the defect rearranges the film widely. Nine more had saddles whose filled level lay over r²SCAN's conduction edge or within 0.3 eV of it, and at least four of those ionised. Even with their electrons kept at the defect, the nine fell by 25% on average (17% in HSE06 at those structures), and two by over 75%. At the same structures, 31 r²SCAN barriers differed in VASP by 0.05 eV (root mean square; 6%). Against the RPA at the same structures, 36 barriers of defects with H were on average 12% lower in r²SCAN, and 7 to 8% in HSE06 and DD-PBE0, while HISS's scattered by 12%. For 24 of bare vacancies, the root mean square difference was 5% in HSE06 and DD-PBE0, 10% in r²SCAN and 14% in HISS.", "lab_check": "We found no measured barrier or rate that is known to be this defect's, so these values are unchecked. Models of films' anneals and transistors' drift that were built on like calculations have missed their tests against measurements.", "cell": {"atoms": "In60 Ga6 Zn6 O105", "side_Å": 13.24, "film's_density_g/cm³": 6.57}, "site": "cell 3, site 150 (In3Zn), an O that was chosen at random, apart from its cell's others", "charges": [{"charge": "+1", "start": {"vacant_O_site_in_the_perfect_film": {"its_metals_(and_how_many_O_each_has)": "In at 2.08 Å (4 O), Zn at 2.09 Å (5 O), In at 2.11 Å (5 O), In at 2.52 Å (6 O)", "Bader_charge_e": -1.27, "electron's_potential_energy_over_the_mean_at_O_eV": -0.1}, "hydrogen_is": "H on metal", "hydrogen": [{"nearest_O_Å": 2.786, "its_metals": "In at 1.84 Å (4 O), In at 1.99 Å (4 O)", "Bader_charge_e": -0.45}]}, "search": "36 relaxations at neighbouring places, 23 NEBs and 30 saddles", "ionising": "It can give electrons to the conduction band, as it becomes a hydroxyl. In r²SCAN the lowest such way found has its top 1.46 eV over the start. That is only an upper bound, and has no rate, since the band lies well over its true edge at this k-point.", "hops": [{"hop": "from H on metal to a hydroxyl", "saddles_on_the_way": 2, "H_moves_Å": [1.46], "film's_change": {"furthest_move": "O by 0.97 Å", "move_over_0.5_Å": "2 O, 1 Ga and 1 In", "bonds_broken": "1 In–O and 1 Ga–O", "bonds_made": "2 In–O and 1 Ga–O"}, "saddle": {"its_unstable_mode_moves_most": "H", "hydrogen": [{"nearest_O_Å": 1.43, "next_O_Å": 2.75, "between_those_O_Å": 3.5, "nearest_O's_metals": "In at 2.11 Å (4 O), In at 2.16 Å (5 O), In at 2.33 Å (6 O)", "its_metals": "In at 1.94 Å (3 O), In at 2.14 Å (4 O)", "Bader_charge_e": -0.05}], "atoms_within_3.5_Å_of_the_moving_H_xyz": "H 0.00 0.00 0.00; O -0.40 1.34 0.29; In 0.20 -1.90 0.33; In -1.88 0.43 -0.91; In 0.64 0.86 2.32; O 0.98 -1.19 2.28; In 1.26 2.46 -0.54; O 2.11 1.81 1.19; Zn 0.14 -0.72 -2.94; O -2.99 -0.48 0.60; O 0.48 1.94 -2.44; O -1.51 0.39 2.75; O -1.78 -1.02 -2.51; O 2.26 -0.28 -2.33", "imaginary_wavenumber_cm⁻¹": 1144}, "end": {"hydrogen_is": "a hydroxyl", "hydrogen": [{"nearest_O_Å": 0.974, "next_O_Å": 2.33, "between_those_O_Å": 2.64, "nearest_O's_metals": "In at 2.34 Å (4 O), In at 2.37 Å (6 O), In at 2.38 Å (6 O)", "Bader_charge_e": 0.5}], "trapped_electrons": {"of_the_highest_filled_level": "In with 4 O has 18% (and gains 0.56 e), In with 4 O has 11% (and gains 0.41 e)", "closest_of_those_metals": "In–In at 2.96 Å, against 3.53 in the perfect film"}}, "end_over_the_start_eV": {"r²SCAN": 0.21, "HSE06": 0.11, "DD-PBE0": 0.13, "HISS": 0.29, "HSE06, relaxed": 0.12}, "barrier_eV": {"r²SCAN": 1.07, "HSE06": 1.06, "DD-PBE0": 1.07, "HISS": 1.24, "HSE06, relaxed": 1.04}, "barrier's_range_across_methods": {"eV": 0.2, "percent_of_their_mean": 19}, "zero-point_change_eV": -0.06, "rates": {"100 °C": {"prefactor_THz": 380.0, "log10_of_the_rate_per_second": {"r²SCAN": 0.1, "HSE06": 0.3, "DD-PBE0": 0.1, "HISS": -2.2, "HSE06, relaxed": 0.6}, "range_in_decades": 2.8, "H's_rate_over_D's": 3.0}, "250 °C": {"prefactor_THz": 170.0, "log10_of_the_rate_per_second": {"r²SCAN": 3.9, "HSE06": 4.0, "DD-PBE0": 3.9, "HISS": 2.3, "HSE06, relaxed": 4.2}, "range_in_decades": 2.0, "H's_rate_over_D's": 2.0}, "400 °C": {"prefactor_THz": 130.0, "log10_of_the_rate_per_second": {"r²SCAN": 6.1, "HSE06": 6.2, "DD-PBE0": 6.1, "HISS": 4.8, "HSE06, relaxed": 6.3}, "range_in_decades": 1.5, "H's_rate_over_D's": 1.7}}}, {"hop": "from H on metal to a hydroxyl", "saddles_on_the_way": 1, "H_moves_Å": [2.1], "film's_change": {"furthest_move": "O by 0.88 Å", "move_over_0.5_Å": "2 O and 1 Zn", "bonds_broken": "1 Zn–O", "bonds_made": "1 In–O"}, "saddle": {"its_unstable_mode_moves_most": "H", "hydrogen": [{"nearest_O_Å": 1.55, "its_metals": "In at 1.96 Å (3 O)", "Bader_charge_e": -0.06}], "atoms_within_3.5_Å_of_the_moving_H_xyz": "H 0.00 0.00 0.00; O 1.14 0.17 -1.04; In -0.54 -1.23 1.42; Zn -1.08 -0.35 -2.01; O 0.64 -2.66 0.48; O -0.59 2.51 -1.30; O -0.32 -2.13 -2.01; In 0.07 2.91 0.63; In -2.83 0.88 0.24; In 2.99 0.72 0.18; In 1.78 -1.74 -1.88; O -2.85 -0.65 -1.30; In 1.25 1.96 -2.32; O 0.93 2.24 2.33; O 0.26 -0.69 3.28; O 2.11 2.63 -0.28", "imaginary_wavenumber_cm⁻¹": 1149}, "end": {"hydrogen_is": "a hydroxyl", "hydrogen": [{"nearest_O_Å": 0.973, "next_O_Å": 2.63, "between_those_O_Å": 2.95, "nearest_O's_metals": "In at 2.20 Å (6 O), In at 2.20 Å (5 O), In at 2.31 Å (5 O)", "Bader_charge_e": 0.54}], "trapped_electrons": {"of_the_highest_filled_level": "In with 3 O has 18% (and gains 0.68 e), In with 4 O has 11% (and gains 0.41 e)", "closest_of_those_metals": "In–In at 2.94 Å, against 3.53 in the perfect film"}}, "end_over_the_start_eV": {"r²SCAN": -0.23, "HSE06": -0.31, "DD-PBE0": -0.31, "HISS": -0.24, "HSE06, relaxed": -0.3}, "barrier_eV": {"r²SCAN": 1.07, "HSE06": 1.11, "DD-PBE0": 1.12, "HISS": 1.29, "HSE06, relaxed": 1.12}, "barrier's_range_across_methods": {"eV": 0.22, "percent_of_their_mean": 19}, "zero-point_change_eV": -0.07, "rates": {"100 °C": {"prefactor_THz": 520.0, "log10_of_the_rate_per_second": {"r²SCAN": 0.2, "HSE06": -0.3, "DD-PBE0": -0.4, "HISS": -2.7, "HSE06, relaxed": -0.4}, "range_in_decades": 3.0, "H's_rate_over_D's": 3.2}, "250 °C": {"prefactor_THz": 210.0, "log10_of_the_rate_per_second": {"r²SCAN": 4.0, "HSE06": 3.6, "DD-PBE0": 3.6, "HISS": 1.9, "HSE06, relaxed": 3.6}, "range_in_decades": 2.1, "H's_rate_over_D's": 2.1}, "400 °C": {"prefactor_THz": 150.0, "log10_of_the_rate_per_second": {"r²SCAN": 6.1, "HSE06": 5.9, "DD-PBE0": 5.8, "HISS": 4.5, "HSE06, relaxed": 5.8}, "range_in_decades": 1.6, "H's_rate_over_D's": 1.7}}}, {"hop": "from H on metal to a hydroxyl", "saddles_on_the_way": 2, "H_moves_Å": [2.49], "film's_change": {"furthest_move": "In by 0.42 Å"}, "saddle": {"its_unstable_mode_moves_most": "H", "hydrogen": [{"nearest_O_Å": 1.468, "its_metals": "In at 1.91 Å (3 O), In at 2.16 Å (4 O), Zn at 2.20 Å (4 O)", "Bader_charge_e": -0.07}], "atoms_within_3.5_Å_of_the_moving_H_xyz": "H 0.00 0.00 0.00; O -0.87 0.18 -1.17; In 1.10 -0.54 1.46; In -1.26 1.73 0.31; Zn 0.97 0.58 -1.89; O 1.52 -1.32 -2.07; O -0.74 -2.90 -0.30; O -0.40 -1.65 2.53; O 2.40 -1.85 0.51; O -2.35 0.81 1.87; In -2.00 -1.97 -1.61; Zn -1.66 -2.59 1.38; In 1.23 -3.06 -0.71; O 3.01 0.97 -1.29", "imaginary_wavenumber_cm⁻¹": 1058}, "end": {"hydrogen_is": "a hydroxyl", "hydrogen": [{"nearest_O_Å": 0.999, "next_O_Å": 1.69, "between_those_O_Å": 2.66, "nearest_O's_metals": "Zn at 2.02 Å (4 O), In at 2.32 Å (4 O), In at 2.42 Å (6 O)", "Bader_charge_e": 0.6}], "trapped_electrons": {"of_the_highest_filled_level": "In with 3 O has 22% (and gains 0.64 e), In with 4 O has 14% (and gains 0.41 e)", "closest_of_those_metals": "In–In at 2.95 Å, against 3.53 in the perfect film"}}, "end_over_the_start_eV": {"r²SCAN": -0.5, "HSE06": -0.63, "DD-PBE0": -0.62, "HISS": -0.51, "HSE06, relaxed": -0.61}, "barrier_eV": {"r²SCAN": 1.08, "HSE06": 1.07, "DD-PBE0": 1.09, "HISS": 1.21, "HSE06, relaxed": 1.07}, "barrier's_range_across_methods": {"eV": 0.14, "percent_of_their_mean": 13}, "zero-point_change_eV": -0.05, "rates": {"100 °C": {"prefactor_THz": 67.0, "log10_of_the_rate_per_second": {"r²SCAN": -0.8, "HSE06": -0.7, "DD-PBE0": -0.9, "HISS": -2.6, "HSE06, relaxed": -0.7}, "range_in_decades": 1.9, "H's_rate_over_D's": 2.8}, "250 °C": {"prefactor_THz": 33.0, "log10_of_the_rate_per_second": {"r²SCAN": 3.1, "HSE06": 3.2, "DD-PBE0": 3.0, "HISS": 1.8, "HSE06, relaxed": 3.2}, "range_in_decades": 1.3, "H's_rate_over_D's": 1.9}, "400 °C": {"prefactor_THz": 25.0, "log10_of_the_rate_per_second": {"r²SCAN": 5.3, "HSE06": 5.4, "DD-PBE0": 5.3, "HISS": 4.3, "HSE06, relaxed": 5.4}, "range_in_decades": 1.0, "H's_rate_over_D's": 1.7}}}]}], "note_on_the_runs": "A run of rough relaxations has up to four, with the time of all and the steps of the longest.", "run_times": ["rough r²SCAN relaxations of a search, in our DFT code, 9 runs (177 atoms): 288 to 690 s each on 8 vCPUs (AMD EPYC, Intel Xeon).", "rough r²SCAN bands, with their saddles and descents, in our DFT code, 23 runs (177 atoms): 399 to 2,107 s each on 8 vCPUs (AMD EPYC, Intel Xeon).", "r²SCAN saddle search and single point, in our DFT code, 4 runs (177 atoms): 273 to 502 s each on 8 vCPUs (AMD EPYC).", "single points in HSE06, DD-PBE0, HISS, with the search for lower states, in our DFT code, 6 runs (177 atoms): 40 to 103 s each on one H200.", "HSE06 saddle search and single point, in our DFT code, 3 runs (177 atoms): 31 to 43 s each on one H200.", "r²SCAN relaxation and single point, in our DFT code, 3 runs (177 atoms): 266 to 454 s each on 8 vCPUs (AMD EPYC).", "HSE06 relaxation and single point, in our DFT code, 3 runs (177 atoms): 23 to 25 s each on one H200.", "the whole cell's rough r²SCAN force constants, by finite differences, in our DFT code, 4 runs (177 atoms): 212 to 238 s each on one H200."]}